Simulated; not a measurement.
{"material": "P4/nmm PrOCl(001) on P-4m2 Ga₂AsP(100) [zincblende (110)]", "family": "junctions of semiconductors and insulators", "design": {"substrate": "Ga2AsP", "film": "PrOCl", "fit": 1}, "method": "One abrupt interface between two stoichiometric slabs in vacuum, at 0 K, with the film strained to the substrate. Indices are on the axes of each space group's standard setting. Each crystal was relaxed beforehand in r²SCAN+rVV10 in VASP. The learned potential PET-MAD ranked its faces and endings, and with D3 chose the arrangement, and but for magnetic metals and some other magnets set the film's thinning and inner displacements and each slab's far face, which DFT holds as they are. r²SCAN+rVV10 in our DFT code (PAW, 480 eV, dipole correction) relaxed up to 6 Å on each side of the interface, and the same atoms of each slab alone, for up to three pairs of endings. The values are those of the pair with the highest work of separation less the cost of its two cuts, which is the potential's less what the bare slabs gain in DFT. Band edges are those of the unstrained bulk crystals in HSE06, plus any spin–orbit shift from r²SCAN in VASP, lined up by the atoms' potentials in each slab's middle, and followed to the interface along any field there.", "check_against_measurements": {"summary": "The valence offsets were compared with published measurements on 103 pairs, whatever face was measured, and the conduction offsets on 40, many of them derived from measured gaps. They were 0.91 and 0.93 eV off (root mean square). Half of the valence offsets were within 0.38 eV, but 19 missed by over 1 eV, and the worst by 3.9 eV. Sorted afterwards, those with a face that is said to be made neutral by a partly filled plane, or with a warning of a field, did no better than predicting no change, and those with a gap of over 6 eV were about 1.2 eV off. The work and the dipole are unchecked. About a fifth of the library was added after this comparison: most of its magnets, ordered alloys and semimetals, every crystal of over 24 atoms, and those with Pr, Nd or a noble gas.", "properties": {"valence offset": {"bar": "missed, with a mean error in a change of 0.92 eV, against a bar of 0.35 and 1.76 for predicting no change", "least_change_taken_as_resolved": "0.95 eV"}, "conduction offset": {"bar": "missed, with a mean error in a change of 0.70 eV, against a bar of 0.35 and 1.42 for predicting no change", "least_change_taken_as_resolved": "0.95 eV"}}}, "warnings": ["Under this face, Ga₂AsP's ordered cell has planes with unlike shares of As and P, where a random alloy's are alike. So its bare levels and the values belong to this ordering and ending, and needn't be the alloy's.", "The 4f electrons of Pr are held in the core, as for a trivalent atom, by pslibrary's PAW files with an added f projector that was set by agreement with VASP.", "Ga₂AsP is a small ordered cell, which stands for a crystal whose mixed atoms are usually disordered. Its gap and band edges may differ from a random one's by a few tenths of an eV.", "In real PrOCl, 4f levels can lie inside this gap, which may then be narrower by over 1 eV, with a higher valence edge, and neither code has them.", "Nothing tests how far the two crystals would react in time, or whether this interface could be grown. Other faces, endings or oxygen contents can give very different values."], "substrate": {"formula": "Ga2AsP", "space_group": "P-4m2", "lattice_lengths_A": [3.912, 3.912, 5.561], "face": "(100)", "cells_in_the_ending": 1, "outer_planes_before_relaxing": "GaP, GaAs at 2.0 Å", "on_the_relaxed_bare_face": "each element's outermost atom lies at a depth of 0.0 Å for P, 0.5 Å for Ga and 2.1 Å for As", "hse06_gap_eV": 1.76, "r2scan_rvv10_gap_without_spin_orbit_coupling_eV": 1.45, "spin_orbit_coupling_included": true, "bare_ionisation_energy_eV": 5.4, "bare_electron_affinity_eV": 3.64}, "film": {"formula": "PrOCl", "space_group": "P4/nmm", "lattice_lengths_A": [4.068, 4.068, 6.804], "face": "(001)", "cells_in_the_ending": 1, "outer_planes_before_relaxing": "Cl, Pr at 1.3 Å, O₂ at 2.5 Å", "on_the_relaxed_bare_face": "each element's outermost atom lies at a depth of 0.0 Å for Cl, 1.4 Å for Pr and 2.6 Å for O", "note": "The lattice lengths are the unstrained crystal's, and the bare levels the strained film's.", "hse06_gap_eV": 5.89, "r2scan_rvv10_gap_without_spin_orbit_coupling_eV": 4.99, "spin_orbit_coupling_included": true, "bare_ionisation_energy_eV": 7.98, "bare_electron_affinity_eV": 2.09}, "fit": "4 cells of PrOCl(001) on 3 of Ga₂AsP(100), with [110] along [001], in 65.3 Å² and 144 atoms; the film is strained by +2.0% and −3.3% in the plane and +1.0% along its normal", "values": {"valence_offset_eV": -2.6, "conduction_offset_eV": 1.53, "work_of_separation_J_per_m2": 0.19, "shortest_distance_across_A": 3.37, "interface_dipole_eV": -0.02, "alignment": "straddling (type I), with the lower conduction edge in Ga₂AsP and the higher valence edge in Ga₂AsP"}, "standard_errors": {"valence_offset_eV": 0.02, "conduction_offset_eV": 0.02, "interface_dipole_eV": 0.03, "shortest_distance_across_A": 0.06}, "definitions": {"valence_offset_eV": "The film's valence edge less the substrate's.", "conduction_offset_eV": "The film's conduction edge less the substrate's.", "work_of_separation_J_per_m2": "The energy to part the interface into two relaxed slabs, with the film still strained.", "shortest_distance_across_A": "The shortest distance between an atom of the substrate and one of the film.", "interface_dipole_eV": "How far joining raises the film's levels against the substrate's, from where a common vacuum level puts them.", "standard_errors": "Rough allowances for tied endings, a field in a slab, charge in r²SCAN's bands or a semimetal's gap on the k-mesh. They aren't statistical, and leave out the method's own error."}, "search": ["the learned potential PET-MAD, with D3's dispersion, relaxed 32 placings of 2 pairs of endings, and has a work of separation of 0.19 J/m² for this one", "Ga₂AsP ends, before relaxing and in one cell of its face, in GaP, GaAs at 2.0 Å", "PrOCl ends, before relaxing and in one cell of its face, in Cl, Pr at 1.3 Å, O₂ at 2.5 Å", "Ga₂AsP's indices are on its ordered cell's axes, and its (100) is the (110) face of its parent zincblende", "the potential has no spin, and was given La in place of Pr"], "other_endings": ["in the same DFT with Ga₂AsP ending in GaAs, GaP at 2.0 Å, which ranks 0.01 J/m² behind: valence offset −2.56 eV, conduction offset +1.57 eV, dipole +0.04 eV and work of separation 0.18 J/m², with a bare ionisation energy of 5.39 eV for Ga₂AsP and Cl–As nearest across (its joined cell's furthest atom, of Ga, moved 0.63 Å)", "another pair of endings ties with the first, in this ranking or in the potential's alone, so its values could have come first"], "bonding": "shortest distance across 3.37 Å (Cl–Ga, the film's atom first); contacts within 1.17 times their covalent radii and 0.7 Å of both atoms' shortest: none", "structure": {"cell_A": [[0.0, 5.561, 0.0], [-11.737, 0.0, 0.0], [0.0, 0.0, 57.6]], "symbols": "Ga As Ga P Ga As Ga P Ga As Ga P Ga As Ga P Ga As Ga P Ga As Ga P Ga As Ga P Ga As Ga P Ga As Ga P Ga As Ga P Ga As Ga P Ga As Ga P Ga As Ga P Ga As Ga P Ga As Ga P Ga As Ga P Ga As Ga P Ga As Ga P Cl Pr O O Pr Cl Cl Pr O O Pr Cl Cl Pr O O Pr Cl Cl Pr O O Pr Cl Cl Pr O O Pr Cl Cl Pr O O Pr Cl Cl Pr O O Pr Cl Cl Pr O O Pr Cl Cl Pr O O Pr Cl Cl Pr O O Pr Cl Cl Pr O O Pr Cl Cl Pr O O Pr Cl", "substrate_atoms": 72, "positions_from_the_learned_potential_A": [[-5.87, 4.55, 7.54], [-7.82, 0.17, 6.81], [-7.82, 1.43, 8.93], [-5.86, 2.78, 9.08], [-5.86, 4.15, 11.03], [-7.82, 0.04, 10.97], [-7.82, 1.44, 12.96], [-5.87, 2.78, 12.96], [-5.87, 4.12, 14.91], [-7.82, 0.0, 14.91], [-7.82, 1.44, 16.87], [-5.87, 2.78, 16.87], [-5.87, 4.12, 18.82], [-7.82, 0.0, 18.82], [-7.82, 1.44, 20.78], [-5.87, 2.78, 20.78], [-5.87, 4.12, 22.74], [-7.82, 0.0, 22.74], [-7.83, 1.43, 24.69], [-5.87, 2.78, 24.69], [-5.86, 4.1, 26.68], [-7.83, 5.52, 26.65], [-7.83, 1.74, 28.24], [-5.9, 2.92, 28.74], [-1.96, 4.55, 7.54], [-3.91, 0.17, 6.81], [-3.91, 1.43, 8.93], [-1.95, 2.78, 9.08], [-1.95, 4.15, 11.03], [-3.91, 0.04, 10.97], [-3.91, 1.44, 12.96], [-1.96, 2.78, 12.96], [-1.96, 4.12, 14.91], [-3.91, 0.0, 14.91], [-3.91, 1.44, 16.87], [-1.96, 2.78, 16.87], [-1.96, 4.12, 18.82], [-3.91, 0.0, 18.82], [-3.91, 1.44, 20.78], [-1.96, 2.78, 20.78], [-1.96, 4.12, 22.74], [-3.91, 0.0, 22.74], [-3.91, 1.44, 24.68], [-1.96, 2.79, 24.7], [-1.96, 4.13, 26.68], [-3.92, 5.56, 26.66], [-3.92, 1.82, 28.23], [-1.96, 2.98, 28.76], [-9.78, 4.55, 7.54], [-11.74, 0.17, 6.81], [-11.73, 1.43, 8.93], [-9.78, 2.78, 9.08], [-9.78, 4.15, 11.03], [-11.73, 0.04, 10.97], [0.0, 1.44, 12.96], [-9.78, 2.78, 12.96], [-9.78, 4.12, 14.91], [0.0, 0.0, 14.91], [0.0, 1.44, 16.87], [-9.78, 2.78, 16.87], [-9.78, 4.12, 18.82], [0.0, 0.0, 18.82], [0.0, 1.44, 20.78], [-9.78, 2.78, 20.78], [-9.78, 4.12, 22.74], [0.0, 0.0, 22.74], [-0.0, 1.44, 24.68], [-9.78, 2.79, 24.69], [-9.79, 4.09, 26.68], [-0.0, 5.55, 26.66], [-0.01, 1.81, 28.23], [-9.77, 2.91, 28.73], [-1.87, 4.07, 50.79], [-10.67, 4.07, 49.35], [-0.4, 2.68, 48.11], [-0.41, 5.46, 48.11], [-1.88, 4.07, 46.88], [-10.67, 4.07, 45.49], [-1.87, 4.07, 43.73], [-10.67, 4.07, 42.39], [-0.4, 2.68, 41.18], [-0.41, 5.46, 41.17], [-1.87, 4.07, 39.96], [-10.67, 4.07, 38.62], [-1.87, 4.07, 36.86], [-10.67, 4.07, 35.46], [-0.41, 2.67, 34.25], [-0.41, 5.46, 34.27], [-1.87, 4.07, 32.99], [-10.77, 4.14, 31.67], [-7.74, 4.07, 50.79], [-4.81, 4.07, 49.35], [-6.27, 2.68, 48.11], [-6.27, 5.46, 48.11], [-7.74, 4.07, 46.88], [-4.8, 4.07, 45.49], [-7.74, 4.07, 43.73], [-4.81, 4.07, 42.39], [-6.27, 2.68, 41.18], [-6.28, 5.46, 41.17], [-7.74, 4.07, 39.96], [-4.8, 4.07, 38.62], [-7.74, 4.07, 36.86], [-4.81, 4.07, 35.46], [-6.28, 2.68, 34.21], [-6.28, 5.46, 34.22], [-7.74, 4.07, 32.97], [-4.7, 4.13, 31.66], [-4.81, 1.28, 50.79], [-1.87, 1.29, 49.35], [-3.34, 5.46, 48.11], [-3.34, 2.68, 48.11], [-4.81, 1.29, 46.88], [-1.87, 1.29, 45.49], [-4.8, 1.29, 43.73], [-1.87, 1.29, 42.39], [-3.34, 5.46, 41.18], [-3.34, 2.68, 41.17], [-4.81, 1.29, 39.96], [-1.87, 1.29, 38.62], [-4.8, 1.29, 36.86], [-1.87, 1.29, 35.49], [-3.34, 5.46, 34.27], [-3.34, 2.67, 34.25], [-4.78, 1.29, 33.0], [-1.86, 1.22, 31.63], [-10.67, 1.28, 50.79], [-7.74, 1.29, 49.35], [-9.2, 5.46, 48.11], [-9.21, 2.68, 48.11], [-10.68, 1.29, 46.88], [-7.74, 1.29, 45.49], [-10.67, 1.29, 43.73], [-7.74, 1.29, 42.39], [-9.21, 5.46, 41.18], [-9.21, 2.68, 41.17], [-10.67, 1.29, 39.96], [-7.74, 1.29, 38.62], [-10.67, 1.29, 36.86], [-7.74, 1.29, 35.46], [-9.2, 5.46, 34.23], [-9.2, 2.68, 34.21], [-10.7, 1.29, 33.01], [-7.75, 1.21, 31.49]], "relaxed_positions_A": [[-5.87, 4.55, 7.54], [-7.82, 0.17, 6.81], [-7.82, 1.43, 8.93], [-5.86, 2.78, 9.08], [-5.86, 4.15, 11.03], [-7.82, 0.04, 10.97], [-7.82, 1.44, 12.96], [-5.87, 2.78, 12.96], [-5.87, 4.12, 14.91], [-7.82, 0.0, 14.91], [-7.82, 1.44, 16.87], [-5.87, 2.78, 16.87], [-5.87, 4.12, 18.82], [-7.82, 0.0, 18.82], [-7.82, 1.44, 20.78], [-5.87, 2.78, 20.78], [-5.87, 4.12, 22.74], [-7.82, 0.0, 22.74], [-7.83, 1.44, 24.69], [-5.87, 2.79, 24.69], [-5.86, 4.09, 26.68], [-7.83, 5.51, 26.65], [-7.83, 1.74, 28.23], [-5.89, 2.92, 28.73], [-1.96, 4.55, 7.54], [-3.91, 0.17, 6.81], [-3.91, 1.43, 8.93], [-1.95, 2.78, 9.08], [-1.95, 4.15, 11.03], [-3.91, 0.04, 10.97], [-3.91, 1.44, 12.96], [-1.96, 2.78, 12.96], [-1.96, 4.12, 14.91], [-3.91, 0.0, 14.91], [-3.91, 1.44, 16.87], [-1.96, 2.78, 16.87], [-1.96, 4.12, 18.82], [-3.91, 0.0, 18.82], [-3.91, 1.44, 20.78], [-1.96, 2.78, 20.78], [-1.96, 4.12, 22.74], [-3.91, 0.0, 22.74], [-3.91, 1.44, 24.68], [-1.96, 2.79, 24.69], [-1.96, 4.13, 26.67], [-3.92, 5.56, 26.66], [-3.91, 1.82, 28.23], [-1.96, 2.99, 28.74], [-9.78, 4.55, 7.54], [-11.74, 0.17, 6.81], [-11.73, 1.43, 8.93], [-9.78, 2.78, 9.08], [-9.78, 4.15, 11.03], [-11.73, 0.04, 10.97], [0.0, 1.44, 12.96], [-9.78, 2.78, 12.96], [-9.78, 4.12, 14.91], [0.0, 0.0, 14.91], [0.0, 1.44, 16.87], [-9.78, 2.78, 16.87], [-9.78, 4.12, 18.82], [0.0, 0.0, 18.82], [0.0, 1.44, 20.78], [-9.78, 2.78, 20.78], [-9.78, 4.12, 22.74], [0.0, 0.0, 22.74], [-0.0, 1.44, 24.68], [-9.78, 2.79, 24.69], [-9.79, 4.09, 26.68], [-0.0, 5.55, 26.66], [-0.01, 1.82, 28.22], [-9.77, 2.91, 28.73], [-1.87, 4.07, 50.76], [-10.68, 4.07, 49.32], [-0.4, 2.68, 48.08], [-0.41, 5.47, 48.08], [-1.88, 4.07, 46.85], [-10.67, 4.07, 45.46], [-1.87, 4.07, 43.7], [-10.68, 4.08, 42.36], [-0.41, 2.68, 41.15], [-0.41, 5.47, 41.14], [-1.87, 4.07, 39.93], [-10.67, 4.07, 38.59], [-1.87, 4.07, 36.83], [-10.67, 4.07, 35.48], [-0.41, 2.68, 34.29], [-0.41, 5.47, 34.31], [-1.87, 4.08, 33.06], [-10.78, 4.14, 31.72], [-7.74, 4.07, 50.76], [-4.81, 4.07, 49.32], [-6.27, 2.68, 48.08], [-6.28, 5.47, 48.08], [-7.75, 4.07, 46.85], [-4.81, 4.07, 45.46], [-7.74, 4.07, 43.7], [-4.81, 4.08, 42.36], [-6.27, 2.68, 41.15], [-6.28, 5.47, 41.14], [-7.74, 4.07, 39.93], [-4.81, 4.07, 38.59], [-7.74, 4.07, 36.83], [-4.81, 4.07, 35.47], [-6.28, 2.68, 34.24], [-6.28, 5.47, 34.26], [-7.74, 4.08, 33.04], [-4.7, 4.13, 31.7], [-4.81, 1.29, 50.76], [-1.87, 1.29, 49.32], [-3.34, 5.46, 48.08], [-3.34, 2.68, 48.08], [-4.81, 1.29, 46.85], [-1.87, 1.29, 45.46], [-4.81, 1.29, 43.7], [-1.87, 1.3, 42.36], [-3.34, 5.46, 41.15], [-3.34, 2.68, 41.14], [-4.81, 1.29, 39.93], [-1.87, 1.29, 38.59], [-4.81, 1.29, 36.83], [-1.87, 1.3, 35.51], [-3.34, 5.47, 34.3], [-3.34, 2.68, 34.28], [-4.78, 1.29, 33.06], [-1.86, 1.23, 31.68], [-10.68, 1.29, 50.76], [-7.74, 1.29, 49.32], [-9.21, 5.46, 48.08], [-9.21, 2.68, 48.08], [-10.68, 1.29, 46.85], [-7.74, 1.29, 45.46], [-10.68, 1.29, 43.7], [-7.74, 1.3, 42.36], [-9.21, 5.46, 41.15], [-9.21, 2.68, 41.14], [-10.68, 1.29, 39.93], [-7.74, 1.29, 38.59], [-10.68, 1.29, 36.83], [-7.74, 1.3, 35.47], [-9.2, 5.47, 34.26], [-9.2, 2.68, 34.25], [-10.7, 1.29, 33.07], [-7.76, 1.23, 31.56]], "largest_force_eV_per_A": 0.071}, "run_times": ["structure search with the learned potential PET-MAD and D3 (144 atoms): 252 s on 16 vCPUs (AMD EPYC).", "r²SCAN+rVV10 potentials and edges of a bulk crystal in our DFT code, 2 runs (4 to 6 atoms): 6 to 7 s each on 16 vCPUs (AMD EPYC, Intel Xeon).", "HSE06 band edges of a bulk crystal in our DFT code (4 atoms): 6 s on 16 vCPUs (AMD EPYC).", "HSE06 band edges of a bulk crystal in our DFT code (6 atoms): 62 s on 16 vCPUs (AMD EPYC).", "r²SCAN+rVV10 relaxation of a slab in our DFT code, 5 runs (72 to 144 atoms): 55 to 493 s each on 16 vCPUs (AMD EPYC).", "r²SCAN+rVV10 single point of a slab in our DFT code, 5 runs (72 to 144 atoms): 37 to 193 s each on 16 vCPUs (AMD EPYC, Intel Xeon)."]}